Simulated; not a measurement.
{"material": "P-3m1 HfS₂(0001) on Pna2₁ ZnSiN₂(100)", "family": "junctions of semiconductors and insulators", "design": {"substrate": "ZnSiN2", "film": "HfS2", "fit": 1}, "method": "One abrupt interface between two stoichiometric slabs in vacuum, at 0 K, with the film strained to the substrate. Indices are on the axes of each space group's standard setting. Each crystal was relaxed beforehand in r²SCAN+rVV10 in VASP. The learned potential PET-MAD ranked its faces and endings, and with D3 chose the arrangement, and but for magnetic metals and some other magnets set the film's thinning and inner displacements and each slab's far face, which DFT holds as they are. r²SCAN+rVV10 in our DFT code (PAW, 480 eV, dipole correction) relaxed up to 6 Å on each side of the interface, and the same atoms of each slab alone, for up to three pairs of endings. The values are those of the pair with the highest work of separation less the cost of its two cuts, which is the potential's less what the bare slabs gain in DFT. Band edges are those of the unstrained bulk crystals in HSE06, plus any spin–orbit shift from r²SCAN in VASP, lined up by the atoms' potentials in each slab's middle, and followed to the interface along any field there.", "check_against_measurements": {"summary": "The valence offsets were compared with published measurements on 103 pairs, whatever face was measured, and the conduction offsets on 40, many of them derived from measured gaps. They were 0.91 and 0.93 eV off (root mean square). Half of the valence offsets were within 0.38 eV, but 19 missed by over 1 eV, and the worst by 3.9 eV. Sorted afterwards, those with a face that is said to be made neutral by a partly filled plane, or with a warning of a field, did no better than predicting no change, and those with a gap of over 6 eV were about 1.2 eV off. The work and the dipole are unchecked. About a fifth of the library was added after this comparison: most of its magnets, ordered alloys and semimetals, every crystal of over 24 atoms, and those with Pr, Nd or a noble gas.", "properties": {"valence offset": {"bar": "missed, with a mean error in a change of 0.92 eV, against a bar of 0.35 and 1.76 for predicting no change", "least_change_taken_as_resolved": "0.95 eV"}, "conduction offset": {"bar": "missed, with a mean error in a change of 0.70 eV, against a bar of 0.35 and 1.42 for predicting no change", "least_change_taken_as_resolved": "0.95 eV"}}}, "warnings": ["Nothing tests how far the two crystals would react in time, or whether this interface could be grown. Other faces, endings or oxygen contents can give very different values."], "substrate": {"formula": "ZnSiN2", "space_group": "Pna2_1", "lattice_lengths_A": [5.229, 6.244, 5.019], "face": "(100)", "cells_in_the_ending": 1, "outer_planes_before_relaxing": "ZnSiN₂, ZnSiN₂ at 1.0 Å, ZnSiN₂ at 2.8 Å", "on_the_relaxed_bare_face": "each element's outermost atom lies at a depth of 0.0 Å for N, 0.2 Å for Zn and 0.5 Å for Si", "hse06_gap_eV": 4.88, "r2scan_rvv10_gap_without_spin_orbit_coupling_eV": 3.86, "spin_orbit_coupling_included": true, "bare_ionisation_energy_eV": 7.12, "bare_electron_affinity_eV": 2.24}, "film": {"formula": "HfS2", "space_group": "P-3m1", "lattice_lengths_A": [3.63, 3.63, 5.885], "face": "(0001)", "cells_in_the_ending": 1, "outer_planes_before_relaxing": "S, Hf at 1.4 Å, S at 2.9 Å", "on_the_relaxed_bare_face": "each element's outermost atom lies at a depth of 0.0 Å for S and 1.4 Å for Hf", "note": "The lattice lengths are the unstrained crystal's, and the bare levels the strained film's.", "hse06_gap_eV": 1.85, "r2scan_rvv10_gap_without_spin_orbit_coupling_eV": 1.33, "spin_orbit_coupling_included": true, "bare_ionisation_energy_eV": 6.89, "bare_electron_affinity_eV": 5.04}, "fit": "8 cells of HfS₂(0001) on 3 of ZnSiN₂(100), with [1-100] along [010], in 94.0 Å² and 264 atoms; the film is strained by +3.7% and −0.7% in the plane and −0.7% along its normal", "values": {"valence_offset_eV": 0.27, "conduction_offset_eV": -2.76, "work_of_separation_J_per_m2": 0.45, "shortest_distance_across_A": 1.87, "interface_dipole_eV": 0.03, "alignment": "straddling (type I), with the lower conduction edge in HfS₂ and the higher valence edge in HfS₂"}, "standard_errors": {}, "definitions": {"valence_offset_eV": "The film's valence edge less the substrate's.", "conduction_offset_eV": "The film's conduction edge less the substrate's.", "work_of_separation_J_per_m2": "The energy to part the interface into two relaxed slabs, with the film still strained.", "shortest_distance_across_A": "The shortest distance between an atom of the substrate and one of the film.", "interface_dipole_eV": "How far joining raises the film's levels against the substrate's, from where a common vacuum level puts them."}, "search": ["the learned potential PET-MAD, with D3's dispersion, relaxed 32 placings, and has a work of separation of 0.53 J/m² for this one", "ZnSiN₂ ends, before relaxing and in one cell of its face, in ZnSiN₂, ZnSiN₂ at 1.0 Å, ZnSiN₂ at 2.8 Å", "HfS₂ ends, before relaxing and in one cell of its face, in S, Hf at 1.4 Å, S at 2.9 Å"], "other_endings": [], "bonding": "shortest distance across 1.87 Å (S–N, the film's atom first); contacts within 1.17 times their covalent radii and 0.7 Å of both atoms' shortest: S–N 1.1 per nm² at 1.87 Å, S–Si 2.1 per nm² at 2.32–2.40 Å, S–Zn 1.1 per nm² at 2.53 Å", "structure": {"cell_A": [[0.0, 6.244, 0.0], [-15.056, 0.0, 0.0], [0.0, 0.0, 53.76]], "symbols": "N Zn Si N N Si Zn N N Zn Si N N Si Zn N N Zn Si N N Si Zn N N Zn Si N N Si Zn N N Zn Si N N Si Zn N N Zn Si N N Si Zn N N Zn Si N N Si Zn N N Zn Si N N Si Zn N N Zn Si N N Si Zn N N Zn Si N N Si Zn N N Zn Si N N Si Zn N N Zn Si N N Si Zn N N Zn Si N N Si Zn N N Zn Si N N Si Zn N N Zn Si N N Si Zn N N Zn Si N N Si Zn N N Zn Si N N Si Zn N N Zn Si N N Si Zn N N Zn Si N N Si Zn N N Zn Si N N Si Zn N N Zn Si N N Si Zn N S Hf S S Hf S S Hf S S Hf S S Hf S S Hf S S Hf S S Hf S S Hf S S Hf S S Hf S S Hf S S Hf S S Hf S S Hf S S Hf S S Hf S S Hf S S Hf S S Hf S S Hf S S Hf S S Hf S S Hf S S Hf S S Hf S S Hf S S Hf S S Hf S S Hf S S Hf S S Hf S", "substrate_atoms": 168, "positions_from_the_learned_potential_A": [[-9.55, 5.35, 7.23], [-7.69, 5.47, 7.47], [-7.65, 2.41, 7.79], [-9.27, 2.51, 7.54], [-6.74, 3.79, 8.01], [-4.98, 3.98, 8.08], [-10.04, 0.75, 8.06], [-7.02, 0.94, 8.35], [-9.58, 4.05, 9.84], [-7.55, 3.93, 10.04], [-7.54, 0.77, 10.05], [-9.26, 0.62, 10.12], [-6.75, 5.62, 10.69], [-5.0, 5.46, 10.76], [-10.03, 2.34, 10.81], [-7.04, 2.18, 10.95], [-9.56, 5.3, 12.44], [-7.53, 5.47, 12.57], [-7.53, 2.34, 12.63], [-9.27, 2.5, 12.72], [-6.76, 3.74, 13.3], [-5.02, 3.9, 13.39], [-10.04, 0.78, 13.44], [-7.05, 0.95, 13.57], [-9.56, 4.07, 15.06], [-7.53, 3.9, 15.19], [-7.53, 0.78, 15.24], [-9.27, 0.62, 15.33], [-6.76, 5.63, 15.91], [-5.02, 5.46, 16.0], [-10.04, 2.35, 16.06], [-7.05, 2.17, 16.19], [-9.56, 5.3, 17.67], [-7.53, 5.47, 17.8], [-7.53, 2.34, 17.86], [-9.27, 2.5, 17.95], [-6.76, 3.74, 18.53], [-5.02, 3.9, 18.62], [-10.04, 0.78, 18.67], [-7.05, 0.95, 18.8], [-9.54, 4.06, 20.29], [-7.51, 3.89, 20.43], [-7.53, 0.77, 20.48], [-9.26, 0.62, 20.57], [-6.77, 5.62, 21.18], [-5.03, 5.47, 21.24], [-10.06, 2.34, 21.25], [-7.05, 2.14, 21.45], [-9.51, 5.29, 22.91], [-7.52, 5.46, 23.11], [-7.51, 2.34, 23.12], [-9.24, 2.43, 23.25], [-6.78, 3.74, 23.72], [-5.11, 3.89, 23.75], [-10.24, 0.77, 23.71], [-6.95, 0.93, 24.09], [-4.53, 5.35, 7.23], [-2.67, 5.47, 7.47], [-2.63, 2.41, 7.79], [-4.25, 2.51, 7.54], [-1.72, 3.79, 8.01], [-15.02, 3.98, 8.08], [-5.02, 0.75, 8.06], [-2.0, 0.94, 8.35], [-4.56, 4.05, 9.84], [-2.53, 3.93, 10.04], [-2.52, 0.77, 10.05], [-4.24, 0.62, 10.12], [-1.73, 5.62, 10.69], [-15.04, 5.46, 10.76], [-5.01, 2.34, 10.81], [-2.03, 2.18, 10.95], [-4.54, 5.3, 12.44], [-2.51, 5.47, 12.57], [-2.51, 2.34, 12.63], [-4.25, 2.5, 12.72], [-1.74, 3.74, 13.3], [-0.0, 3.9, 13.39], [-5.02, 0.78, 13.44], [-2.03, 0.95, 13.57], [-4.54, 4.07, 15.06], [-2.51, 3.9, 15.19], [-2.51, 0.78, 15.24], [-4.25, 0.62, 15.33], [-1.74, 5.63, 15.91], [-0.0, 5.46, 16.0], [-5.02, 2.35, 16.06], [-2.03, 2.17, 16.19], [-4.54, 5.3, 17.67], [-2.51, 5.47, 17.8], [-2.51, 2.34, 17.86], [-4.25, 2.5, 17.95], [-1.74, 3.74, 18.53], [-0.0, 3.9, 18.62], [-5.02, 0.78, 18.67], [-2.03, 0.95, 18.8], [-4.56, 4.08, 20.3], [-2.51, 3.93, 20.4], [-2.52, 0.79, 20.46], [-4.26, 0.62, 20.58], [-1.74, 5.63, 21.1], [-0.02, 5.5, 21.19], [-5.01, 2.35, 21.28], [-2.08, 2.22, 21.34], [-4.55, 5.31, 22.94], [-2.49, 5.49, 23.09], [-2.48, 2.3, 23.07], [-4.24, 2.52, 23.24], [-1.74, 3.76, 23.6], [-0.11, 3.86, 23.41], [-4.87, 0.79, 23.88], [-2.0, 0.91, 23.85], [-14.57, 5.35, 7.23], [-12.7, 5.47, 7.47], [-12.67, 2.41, 7.79], [-14.28, 2.51, 7.54], [-11.76, 3.79, 8.01], [-10.0, 3.98, 8.08], [-0.0, 0.75, 8.06], [-12.04, 0.94, 8.35], [-14.59, 4.05, 9.84], [-12.57, 3.93, 10.04], [-12.56, 0.77, 10.05], [-14.28, 0.62, 10.12], [-11.77, 5.62, 10.69], [-10.02, 5.46, 10.76], [-15.04, 2.34, 10.81], [-12.06, 2.18, 10.95], [-14.58, 5.3, 12.44], [-12.55, 5.47, 12.57], [-12.55, 2.34, 12.63], [-14.29, 2.5, 12.72], [-11.78, 3.74, 13.3], [-10.04, 3.9, 13.39], [-15.06, 0.78, 13.44], [-12.07, 0.95, 13.57], [-14.58, 4.07, 15.06], [-12.55, 3.9, 15.19], [-12.55, 0.78, 15.24], [-14.29, 0.62, 15.33], [-11.78, 5.63, 15.91], [-10.04, 5.46, 16.0], [-15.06, 2.35, 16.06], [-12.07, 2.17, 16.19], [-14.58, 5.3, 17.67], [-12.55, 5.47, 17.8], [-12.55, 2.34, 17.86], [-14.29, 2.5, 17.95], [-11.78, 3.74, 18.53], [-10.04, 3.9, 18.62], [-15.06, 0.78, 18.67], [-12.07, 0.95, 18.8], [-14.58, 4.08, 20.29], [-12.55, 3.92, 20.41], [-12.53, 0.79, 20.47], [-14.27, 0.63, 20.54], [-11.76, 5.62, 21.11], [-10.04, 5.46, 21.21], [-0.03, 2.32, 21.21], [-12.08, 2.22, 21.34], [-14.56, 5.34, 22.89], [-12.55, 5.41, 23.11], [-12.51, 2.3, 23.07], [-14.26, 2.49, 23.18], [-11.72, 3.71, 23.64], [-10.07, 3.86, 23.71], [-0.08, 0.82, 23.93], [-12.12, 0.87, 23.83], [-1.6, 2.31, 46.53], [-14.78, 3.34, 45.12], [-14.77, 1.23, 43.71], [-1.6, 2.24, 40.7], [-14.77, 3.26, 39.29], [-14.77, 1.16, 37.88], [-1.6, 2.24, 34.86], [-14.77, 3.26, 33.44], [-14.77, 1.16, 32.03], [-1.63, 2.14, 29.22], [-14.76, 3.19, 27.88], [-14.76, 1.06, 26.39], [-5.36, 2.31, 46.53], [-3.48, 3.34, 45.12], [-3.48, 1.23, 43.71], [-5.36, 2.24, 40.7], [-3.48, 3.26, 39.29], [-3.48, 1.16, 37.88], [-5.36, 2.24, 34.86], [-3.48, 3.26, 33.44], [-3.48, 1.16, 32.03], [-5.53, 2.23, 28.82], [-3.37, 3.13, 27.74], [-3.4, 1.1, 26.25], [-3.48, 5.44, 46.53], [-1.6, 0.22, 45.12], [-1.6, 4.35, 43.71], [-3.48, 5.36, 40.7], [-1.6, 0.14, 39.29], [-1.6, 4.28, 37.88], [-3.48, 5.36, 34.86], [-1.6, 0.14, 33.44], [-1.6, 4.28, 32.03], [-3.6, 5.29, 29.07], [-1.59, 0.03, 27.83], [-1.51, 4.2, 26.43], [-9.13, 2.31, 46.53], [-7.25, 3.34, 45.12], [-7.25, 1.23, 43.71], [-9.12, 2.24, 40.7], [-7.24, 3.26, 39.29], [-7.24, 1.16, 37.88], [-9.12, 2.24, 34.86], [-7.24, 3.26, 33.44], [-7.24, 1.16, 32.03], [-8.95, 2.22, 28.76], [-7.23, 3.21, 27.19], [-7.21, 1.01, 25.82], [-7.24, 5.44, 46.53], [-5.37, 0.22, 45.12], [-5.36, 4.35, 43.71], [-7.24, 5.36, 40.7], [-5.36, 0.14, 39.29], [-5.36, 4.28, 37.88], [-7.24, 5.36, 34.86], [-5.36, 0.14, 33.44], [-5.36, 4.28, 32.03], [-7.27, 5.25, 28.66], [-5.28, 0.12, 27.55], [-5.04, 4.22, 26.01], [-12.89, 2.31, 46.53], [-11.01, 3.34, 45.12], [-11.01, 1.23, 43.71], [-12.89, 2.24, 40.7], [-11.01, 3.26, 39.29], [-11.01, 1.16, 37.88], [-12.89, 2.24, 34.86], [-11.01, 3.26, 33.44], [-11.01, 1.16, 32.03], [-12.83, 2.16, 29.21], [-11.1, 3.14, 27.69], [-11.15, 1.1, 26.28], [-11.01, 5.44, 46.53], [-9.13, 0.22, 45.12], [-9.13, 4.35, 43.71], [-11.0, 5.36, 40.7], [-9.12, 0.14, 39.29], [-9.12, 4.28, 37.88], [-11.0, 5.36, 34.86], [-9.12, 0.14, 33.44], [-9.12, 4.28, 32.03], [-10.86, 5.28, 29.04], [-9.22, 0.11, 27.46], [-9.36, 4.2, 25.92], [-14.77, 5.44, 46.53], [-12.89, 0.22, 45.12], [-12.89, 4.35, 43.71], [-14.77, 5.36, 40.7], [-12.89, 0.14, 39.29], [-12.89, 4.28, 37.88], [-14.77, 5.36, 34.86], [-12.89, 0.14, 33.44], [-12.89, 4.28, 32.03], [-14.77, 5.31, 29.25], [-12.89, 0.03, 27.83], [-12.99, 4.21, 26.37]], "relaxed_positions_A": [[-9.55, 5.35, 7.23], [-7.69, 5.47, 7.47], [-7.65, 2.41, 7.79], [-9.27, 2.51, 7.54], [-6.74, 3.79, 8.01], [-4.98, 3.98, 8.08], [-10.04, 0.75, 8.06], [-7.02, 0.94, 8.35], [-9.58, 4.05, 9.84], [-7.55, 3.93, 10.04], [-7.54, 0.77, 10.05], [-9.26, 0.62, 10.12], [-6.75, 5.62, 10.69], [-5.0, 5.46, 10.76], [-10.03, 2.34, 10.81], [-7.04, 2.18, 10.95], [-9.56, 5.3, 12.44], [-7.53, 5.47, 12.57], [-7.53, 2.34, 12.63], [-9.27, 2.5, 12.72], [-6.76, 3.74, 13.3], [-5.02, 3.9, 13.39], [-10.04, 0.78, 13.44], [-7.05, 0.95, 13.57], [-9.56, 4.07, 15.06], [-7.53, 3.9, 15.19], [-7.53, 0.78, 15.24], [-9.27, 0.62, 15.33], [-6.76, 5.63, 15.91], [-5.02, 5.46, 16.0], [-10.04, 2.35, 16.06], [-7.05, 2.17, 16.19], [-9.56, 5.3, 17.67], [-7.53, 5.47, 17.8], [-7.53, 2.34, 17.86], [-9.27, 2.5, 17.95], [-6.76, 3.74, 18.53], [-5.02, 3.9, 18.62], [-10.04, 0.78, 18.67], [-7.05, 0.95, 18.8], [-9.54, 4.06, 20.3], [-7.52, 3.89, 20.43], [-7.53, 0.77, 20.48], [-9.26, 0.62, 20.57], [-6.76, 5.62, 21.16], [-5.03, 5.46, 21.23], [-10.06, 2.34, 21.26], [-7.05, 2.15, 21.43], [-9.51, 5.29, 22.91], [-7.52, 5.45, 23.1], [-7.5, 2.33, 23.11], [-9.23, 2.45, 23.25], [-6.77, 3.73, 23.71], [-5.1, 3.89, 23.76], [-10.2, 0.77, 23.73], [-6.94, 0.91, 24.02], [-4.53, 5.35, 7.23], [-2.67, 5.47, 7.47], [-2.63, 2.41, 7.79], [-4.25, 2.51, 7.54], [-1.72, 3.79, 8.01], [-15.02, 3.98, 8.08], [-5.02, 0.75, 8.06], [-2.0, 0.94, 8.35], [-4.56, 4.05, 9.84], [-2.53, 3.93, 10.04], [-2.52, 0.77, 10.05], [-4.24, 0.62, 10.12], [-1.73, 5.62, 10.69], [-15.04, 5.46, 10.76], [-5.01, 2.34, 10.81], [-2.03, 2.18, 10.95], [-4.54, 5.3, 12.44], [-2.51, 5.47, 12.57], [-2.51, 2.34, 12.63], [-4.25, 2.5, 12.72], [-1.74, 3.74, 13.3], [-0.0, 3.9, 13.39], [-5.02, 0.78, 13.44], [-2.03, 0.95, 13.57], [-4.54, 4.07, 15.06], [-2.51, 3.9, 15.19], [-2.51, 0.78, 15.24], [-4.25, 0.62, 15.33], [-1.74, 5.63, 15.91], [-0.0, 5.46, 16.0], [-5.02, 2.35, 16.06], [-2.03, 2.17, 16.19], [-4.54, 5.3, 17.67], [-2.51, 5.47, 17.8], [-2.51, 2.34, 17.86], [-4.25, 2.5, 17.95], [-1.74, 3.74, 18.53], [-0.0, 3.9, 18.62], [-5.02, 0.78, 18.67], [-2.03, 0.95, 18.8], [-4.55, 4.07, 20.3], [-2.51, 3.92, 20.41], [-2.51, 0.79, 20.47], [-4.26, 0.62, 20.58], [-1.74, 5.63, 21.11], [-0.01, 5.5, 21.2], [-5.01, 2.35, 21.28], [-2.07, 2.21, 21.36], [-4.53, 5.29, 22.93], [-2.49, 5.49, 23.11], [-2.47, 2.29, 23.09], [-4.23, 2.52, 23.24], [-1.73, 3.75, 23.61], [-0.1, 3.86, 23.45], [-4.95, 0.79, 23.79], [-1.99, 0.91, 23.9], [-14.57, 5.35, 7.23], [-12.7, 5.47, 7.47], [-12.67, 2.41, 7.79], [-14.28, 2.51, 7.54], [-11.76, 3.79, 8.01], [-10.0, 3.98, 8.08], [-0.0, 0.75, 8.06], [-12.04, 0.94, 8.35], [-14.59, 4.05, 9.84], [-12.57, 3.93, 10.04], [-12.56, 0.77, 10.05], [-14.28, 0.62, 10.12], [-11.77, 5.62, 10.69], [-10.02, 5.46, 10.76], [-15.04, 2.34, 10.81], [-12.06, 2.18, 10.95], [-14.58, 5.3, 12.44], [-12.55, 5.47, 12.57], [-12.55, 2.34, 12.63], [-14.29, 2.5, 12.72], [-11.78, 3.74, 13.3], [-10.04, 3.9, 13.39], [-15.06, 0.78, 13.44], [-12.07, 0.95, 13.57], [-14.58, 4.07, 15.06], [-12.55, 3.9, 15.19], [-12.55, 0.78, 15.24], [-14.29, 0.62, 15.33], [-11.78, 5.63, 15.91], [-10.04, 5.46, 16.0], [-15.06, 2.35, 16.06], [-12.07, 2.17, 16.19], [-14.58, 5.3, 17.67], [-12.55, 5.47, 17.8], [-12.55, 2.34, 17.86], [-14.29, 2.5, 17.95], [-11.78, 3.74, 18.53], [-10.04, 3.9, 18.62], [-15.06, 0.78, 18.67], [-12.07, 0.95, 18.8], [-14.58, 4.08, 20.3], [-12.55, 3.92, 20.42], [-12.53, 0.79, 20.48], [-14.28, 0.63, 20.55], [-11.76, 5.62, 21.12], [-10.04, 5.46, 21.22], [-0.03, 2.32, 21.22], [-12.08, 2.21, 21.37], [-14.55, 5.34, 22.9], [-12.53, 5.42, 23.13], [-12.5, 2.3, 23.1], [-14.25, 2.49, 23.2], [-11.71, 3.72, 23.67], [-10.06, 3.87, 23.73], [-0.07, 0.82, 23.96], [-12.1, 0.88, 23.88], [-1.54, 2.36, 46.61], [-14.72, 3.38, 45.2], [-14.72, 1.27, 43.79], [-1.54, 2.28, 40.78], [-14.71, 3.3, 39.37], [-14.71, 1.2, 37.96], [-1.54, 2.28, 34.93], [-14.71, 3.3, 33.52], [-14.71, 1.2, 32.11], [-1.55, 2.19, 29.25], [-14.69, 3.23, 27.88], [-14.7, 1.1, 26.43], [-5.31, 2.36, 46.61], [-3.43, 3.38, 45.2], [-3.43, 1.27, 43.79], [-5.3, 2.28, 40.78], [-3.42, 3.3, 39.37], [-3.42, 1.2, 37.96], [-5.3, 2.28, 34.93], [-3.42, 3.3, 33.52], [-3.42, 1.2, 32.11], [-5.41, 2.27, 28.9], [-3.34, 3.18, 27.77], [-3.31, 1.13, 26.32], [-3.42, 5.48, 46.61], [-1.55, 0.26, 45.2], [-1.54, 4.39, 43.79], [-3.42, 5.4, 40.78], [-1.54, 0.18, 39.37], [-1.54, 4.33, 37.96], [-3.42, 5.4, 34.93], [-1.54, 0.18, 33.52], [-1.54, 4.33, 32.11], [-3.58, 5.32, 29.08], [-1.59, 0.06, 27.88], [-1.45, 4.26, 26.47], [-9.07, 2.36, 46.61], [-7.19, 3.38, 45.2], [-7.19, 1.27, 43.79], [-9.07, 2.28, 40.78], [-7.19, 3.3, 39.37], [-7.19, 1.2, 37.96], [-9.07, 2.28, 34.93], [-7.19, 3.3, 33.52], [-7.19, 1.2, 32.11], [-8.95, 2.26, 28.88], [-7.18, 3.11, 27.28], [-7.15, 1.06, 25.87], [-7.19, 5.48, 46.61], [-5.31, 0.26, 45.2], [-5.31, 4.39, 43.79], [-7.19, 5.4, 40.78], [-5.3, 0.18, 39.37], [-5.3, 4.33, 37.96], [-7.19, 5.4, 34.93], [-5.3, 0.18, 33.52], [-5.3, 4.33, 32.11], [-7.18, 5.2, 28.78], [-5.39, 0.21, 27.52], [-5.02, 4.24, 26.04], [-12.83, 2.36, 46.61], [-10.96, 3.38, 45.2], [-10.95, 1.27, 43.79], [-12.83, 2.28, 40.78], [-10.95, 3.3, 39.37], [-10.95, 1.2, 37.96], [-12.83, 2.28, 34.93], [-10.95, 3.3, 33.52], [-10.95, 1.2, 32.11], [-12.77, 2.2, 29.21], [-10.99, 3.2, 27.72], [-11.02, 1.13, 26.34], [-10.95, 5.48, 46.61], [-9.07, 0.26, 45.2], [-9.07, 4.39, 43.79], [-10.95, 5.4, 40.78], [-9.07, 0.18, 39.37], [-9.07, 4.33, 37.96], [-10.95, 5.4, 34.93], [-9.07, 0.18, 33.52], [-9.07, 4.33, 32.11], [-10.77, 5.32, 29.05], [-8.95, 0.2, 27.48], [-9.27, 4.23, 25.97], [-14.72, 5.48, 46.61], [-12.84, 0.26, 45.2], [-12.84, 4.39, 43.79], [-14.71, 5.4, 40.78], [-12.83, 0.18, 39.37], [-12.83, 4.33, 37.96], [-14.71, 5.4, 34.93], [-12.83, 0.18, 33.52], [-12.83, 4.33, 32.11], [-14.69, 5.34, 29.26], [-12.76, 0.06, 27.84], [-12.92, 4.26, 26.4]], "largest_force_eV_per_A": 0.077}, "run_times": ["structure search with the learned potential PET-MAD and D3 (264 atoms): 418 s on 16 vCPUs (Intel Xeon).", "r²SCAN+rVV10 potentials and edges of a bulk crystal in our DFT code, 2 runs (3 to 16 atoms): 5 s each on 16 vCPUs (AMD EPYC).", "HSE06 band edges of a bulk crystal in our DFT code, 2 runs (3 to 16 atoms): 8 to 12 s each on 16 vCPUs (AMD EPYC, Intel Xeon).", "r²SCAN+rVV10 relaxation of a slab in our DFT code, 4 runs (96 to 264 atoms): 32 to 3,959 s each on 16 vCPUs (AMD EPYC, Intel Xeon).", "r²SCAN+rVV10 single point of a slab in our DFT code, 3 runs (96 to 264 atoms): 44 to 584 s each on 16 vCPUs (Intel Xeon)."]}